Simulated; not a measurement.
{"reaction": "BCl2OCH3 + CH3OH → BCl(OCH3)2 + HCl", "what": "Protolysis in the gas: the CH3O of CH3OH takes the place of Cl on B, and that leaves with its H.", "about": "One reaction of two uncharged molecules in the gas. The first is a precursor for atomic layer or chemical vapour deposition, a fragment of one or the product of its earlier exchanges, and the other a co-reactant, etchant, by-product or radical that it may meet. Such reactions run where doses overlap, and are only analogues of those on a surface. The reaction was listed by rule, so the same pair may react faster in another way, and its molecules may never have been made. Each is taken as a monomer, though some, such as BH3 and many of Al's, dimerise. Formulas show which atoms are joined, and no multiple bonds.", "method": {"program": "PySCF 2.15.1, in Gaussian basis sets with density fitting. Elements beyond Kr have scalar-relativistic core potentials, and lighter ones no relativity.", "search": "The learned potential OrbMol-v2 searched each molecule's shapes, conformers and spins. It sought the path from random guesses with the bonds half made, and by drawing the free molecules together, and followed each saddle down on both sides. Isomers of one complex are taken to interconvert freely.", "structures": "The lowest few forms of each molecule and the lowest path's saddles were relaxed in ωB97X-D3(BJ), in def2-TZVP with def2-SVP on C and H. So were that path's intermediates, and the reactants' complex and the deepest one where the potential binds them by over 34 kJ/mol, in one whole spin. That functional also gave the harmonic vibrations (by finite differences), the dipoles, the Mayer bond orders and the Hirshfeld charges, whose free atoms are spherical, spin-restricted Hartree–Fock ones.", "energies": "Single points on those structures in def2-TZVPD, with no counterpoise correction. ωB97M-V is the main method, and each molecule has the spin that is lowest in it. Open shells are unrestricted, and so is a singlet saddle, pair's complex or molecule with a partly filled d shell, where ωB97X-D3(BJ) finds that lower. Those states were tested for stability only in that functional, from which the others start. The d⁰ molecules of Cr, Ru and Os were tested too, unless a doubt says otherwise, but are taken as open shells only where all four functionals prefer that by 8 kJ/mol or more, since exact exchange favours it. Other singlet molecules are restricted and untested. r²SCAN has no exact exchange, and usually puts barriers too low. Spin–orbit coupling is left out, but for the levels of free O, OH and halogen atoms, which are from separate first-order PBE0 runs in our DFT code.", "CCSD(T)": "On restricted Hartree–Fock orbitals with a frozen core, in def2-TZVPP, plus MP2's change on going to def2-QZVPP. It isn't extrapolated to a complete basis. Transition metals' outer s and p shells, and the d shells of Ga to Br and In to I, are correlated in these valence bases with no counterpoise correction, which overbinds their saddles and complexes (by up to 26 kJ/mol, or 39%, in a few tests in MP2).", "thermal_terms": "Ideal gases at 1 bar, of rigid rotors with unscaled harmonic vibrations, each in one conformer. The entropy of modes under about 100 cm⁻¹ is damped by Grimme's formula. All the methods share these terms.", "rates": "Transition-state theory from the free reactants over each saddle, with Eckart's tunnelling. That is in series with their meeting, as hard spheres 5 Å across, and with the products' parting, by detailed balance with such a meeting (or for a single product, with its falling apart at kT/h). They're forward rates, in the limit of high pressure, with any complex in a steady state. An error of 10 kJ/mol changes one eightfold at 300 °C. The shared entropies' error can be tenfold too, and isn't in the spread."}, "known_errors": ["Against measurements on small molecules, ωB97M-V missed three of our five marks. Its reaction enthalpies are off by 7 kJ/mol on average (8%) in 27 cases with no transition metal, which passed, and by 20 (24%) in 14 with one, which missed. Its 16 rates of abstraction are off threefold on average, which passed. Its 12 other rates are off twentyfold, and their changes between like cases by 106%, which missed. The worst are its only two of transition metals: Ti(NMe2)4 with NH3 is ten million times too slow, for no known reason, and Fe(CO)4 with H2, which changes spin, 20,000 times too fast. Its 20 activation energies are off by 7 kJ/mol (42%), which missed. In that order CCSD(T), which lacks that Ti case, is off by 6%, 16%, elevenfold, eightfold and 21%. Four more cases have no calculated rate. Nearly all the rates are of silanes and germanes, and none is of Mo, W, Ru, Rh or Ir, nor of an exchange between centres, a silylation, an addition to an oxo or a transfer of O.", "In 47 random cases with a rate, most of them small, a separate search from other random starts gave one over ten times higher in 1 (2%), by 300,000 times, and over ten times lower in 2.", "DFT refines only the potential's lowest saddle for a stage, unless that fails. "], "molecules": {"BCl2OCH3": {"spin": "singlet", "reacting_bonds": ["B–Cl 1.76 Å, order 1.24"], "charges_e": ["B +0.21"], "dipole_D": 2.48, "symmetry_number": 1}, "CH3OH": {"spin": "singlet", "reacting_bonds": ["H–O 0.96 Å, order 0.98"], "dipole_D": 1.78, "symmetry_number": 1}, "BCl(OCH3)2": {"spin": "singlet", "reacting_bonds": ["B–O 1.35 Å, order 1.40"], "charges_e": ["B +0.26"], "dipole_D": 2.46, "symmetry_number": 1}, "HCl": {"spin": "singlet", "reacting_bonds": ["H–Cl 1.28 Å, order 0.99"], "dipole_D": 1.26, "symmetry_number": 1}}, "reaction_enthalpy_at_298_K_kJ_mol": {"ωB97M-V": -55.9, "PW6B95-D3(BJ)": -54.1, "PBE0-D3(BJ)": -50.1, "r²SCAN-D4": -53.8, "CCSD(T)": -56.6, "range": "6.5 kJ/mol, 12% of their mean size", "signs": "agree"}, "of_which_zero_point_kJ_mol": -6.9, "reaction_entropy_at_298_K_J_mol_K": -22.9, "ωB97M-V_reaction_free_energy_at_1_bar_kJ_mol": {"100 °C": -47.2, "200 °C": -44.8, "300 °C": -42.5, "400 °C": -40.2}, "paths": [{"whole_spin": "singlet", "tries": 264, "path": "The lowest found. A lower one may exist.", "stages": [{"saddle_between": "the reactants' complex and the products' complex, by descents in DFT", "imaginary_mode_cm-1": "618i", "enthalpy_over_the_free_reactants_at_298_K_kJ_mol": {"ωB97M-V": 18.6, "PW6B95-D3(BJ)": 24.3, "PBE0-D3(BJ)": 16.2, "r²SCAN-D4": 9.0, "CCSD(T)": 23.8, "range": "15.3 kJ/mol, 83% of their mean size", "signs": "agree"}, "of_which_zero_point_kJ_mol": -1.7, "entropy_at_298_K_J_mol_K": -170.8, "parting": ["B–Cl 2.40 Å, order 0.49", "H–O 1.11 Å, order 0.56"], "forming": ["B–O 1.49 Å, order 0.91", "H–Cl 1.68 Å, order 0.42"], "charge_on_the_first_reactants_atoms_e": -0.25, "structure_Å": "C 0.00 0.00 0.00; H 0.56 -0.48 -0.82; H -0.57 0.86 -0.39; H 0.70 0.35 0.78; O -0.87 -0.98 0.55; B -1.74 -0.67 1.53; Cl -2.53 0.89 1.70; Cl -0.59 -0.93 3.62; C -2.27 -3.13 1.49; H -2.52 -3.09 0.43; H -2.93 -3.83 2.02; H -1.21 -3.40 1.63; O -2.51 -1.82 2.07; H -1.94 -1.72 3.02"}]}], "rates": {"°C": [100, 200, 300, 400], "log10_rate_constant_cm3_per_molecule_and_s": {"ωB97M-V": [-17.9, -17.2, -16.7, -16.4], "PW6B95-D3(BJ)": [-18.7, -17.8, -17.3, -16.8], "PBE0-D3(BJ)": [-17.5, -17.0, -16.5, -16.2], "r²SCAN-D4": [-16.5, -16.2, -15.9, -15.6], "CCSD(T)": [-18.6, -17.8, -17.2, -16.8], "range": [2.2, 1.6, 1.4, 1.2]}, "ωB97M-V_log10_chance_per_collision": [-8.5, -7.9, -7.5, -7.2], "ωB97M-V_limited_at_300_°C_by": "a saddle", "ωB97M-V_tunnelling_factor_at_the_highest_saddle": [1.3, 1.2, 1.1, 1.1]}, "run_times": ["search over shapes, conformers and spins, with the learned potential OrbMol-v2, 4 runs (2 to 12 atoms): 10 to 37 s each on 4 vCPUs (AMD EPYC, Intel Xeon).", "ωB97X-D3(BJ) relaxations and vibrations, and single points in four functionals, in PySCF, 2 runs (8 to 12 atoms): 98 to 383 s each on 8 vCPUs (AMD EPYC).", "ωB97X-D3(BJ) relaxations and vibrations, and single points in four functionals, in PySCF, 2 runs (2 to 6 atoms): 8 to 31 s each on 4 vCPUs (AMD EPYC).", "search for a reaction's path, with the learned potential OrbMol-v2, 2 runs (14 atoms): 329 to 669 s each on 16 vCPUs (AMD EPYC).", "ωB97X-D3(BJ) saddle search and vibrations, and single points in four functionals, in PySCF (14 atoms): 1,443 s on 8 vCPUs (Intel Xeon).", "CCSD(T) in a triple-zeta basis, and MP2 in that and a quadruple-zeta one, in PySCF, 2 runs (12 to 14 atoms): 531 to 1,281 s each on 16 vCPUs (AMD EPYC).", "CCSD(T) in a triple-zeta basis, and MP2 in that and a quadruple-zeta one, in PySCF (8 atoms): 208 s on 8 vCPUs (AMD EPYC).", "CCSD(T) in a triple-zeta basis, and MP2 in that and a quadruple-zeta one, in PySCF, 2 runs (2 to 6 atoms): 4 to 21 s each on 4 vCPUs (AMD EPYC)."]}